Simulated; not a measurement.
{"material": "amorphous Si₅₈Al₂₄Y₁₈ oxynitride with 6% N", "family": "silicate, aluminate and oxynitride glasses", "design": {"Al": 24, "Mg": 0, "Sr": 0, "La": 0, "Y": 18, "Sc": 0, "Ta": 0, "Ti": 0, "nitrogen": 6}, "nominal_atomic_percent": {"Si": 21.18, "Al": 8.77, "Y": 6.57, "O": 59.67, "N": 3.81}, "method": "One small cell of this glass, which a learned potential quenched from the melt. r²SCAN in the DFT code relaxed the atoms without spin, in a cell whose volume the potential had set, and HSE06 was run on the result. A gap lies between a cell's highest filled and lowest empty levels at Γ, so tail and defect states count. The formation energy is from the elements' crystals and O₂ and N₂ molecules, with no correction. The quench is many orders of magnitude faster than any real melt's, and the glass has no hydrogen or pores, so a deposited film may be denser or lighter. This composition may crystallise, unmix or lose nitrogen when it is really melted.", "check_against_measurements": "None of these values has been checked against measurements.", "atoms_in_the_cell": {"Al": 7, "N": 3, "O": 49, "Si": 17, "Y": 6}, "shows_crystalline_order": false, "formation_energy_ev_per_atom": -3.015, "r2scan_gap_ev": 3.544, "hse06_gap_ev": 4.465, "relaxation": {"converged": true, "steps": 6, "energy_change_ev": -0.095, "largest_force_left_ev_per_angstrom": 0.048}, "structure_from_the_learned_potential": {"cubic_cell_side_angstrom": 10.367, "positions_angstrom": {"Al": [[5.816, 6.714, 4.243], [1.412, 3.445, 1.676], [7.952, 0.348, 2.074], [7.503, 6.051, 7.054], [4.957, 6.116, 7.169], [2.745, 7.591, 6.49], [0.3, 1.296, 3.761]], "N": [[2.305, 8.196, 4.72], [2.011, 0.746, 4.233], [0.13, 9.475, 5.599]], "O": [[0.517, 4.391, 0.561], [3.999, 9.269, 2.779], [9.264, 4.302, 5.286], [4.161, 6.589, 3.405], [3.757, 1.486, 7.204], [4.439, 6.655, 0.131], [1.754, 1.925, 0.943], [7.981, 6.571, 1.031], [7.612, 4.356, 7.703], [2.42, 5.255, 9.395], [6.272, 5.952, 5.769], [9.529, 0.525, 2.737], [0.837, 5.426, 4.091], [6.588, 0.379, 3.242], [10.155, 8.004, 0.966], [8.921, 4.658, 2.683], [8.912, 7.557, 3.294], [9.004, 6.91, 6.83], [6.236, 2.7, 9.343], [9.67, 1.636, 5.254], [7.734, 9.68, 9.097], [7.511, 1.604, 0.972], [9.261, 0.713, 7.512], [1.128, 7.065, 6.94], [2.863, 4.147, 2.402], [4.164, 2.793, 4.841], [2.02, 7.765, 9.914], [6.146, 2.462, 6.711], [7.729, 9.089, 1.375], [6.882, 4.242, 0.924], [6.074, 8.387, 4.531], [2.167, 0.565, 9.019], [7.75, 10.099, 5.595], [4.559, 9.748, 8.751], [6.422, 5.642, 2.949], [1.689, 9.824, 1.016], [3.705, 7.202, 8.044], [10.086, 8.719, 8.503], [10.106, 0.562, 9.948], [0.505, 3.707, 8.285], [5.017, 2.612, 1.452], [4.956, 4.538, 7.919], [6.372, 6.936, 8.07], [5.154, 0.428, 5.253], [3.645, 6.117, 5.929], [2.678, 9.526, 6.781], [2.093, 7.47, 2.149], [0.47, 3.06, 3.233], [10.239, 6.108, 9.058]], "Si": [[9.977, 4.359, 3.864], [3.154, 6.699, 9.5], [6.184, 3.529, 7.971], [3.356, 0.123, 8.014], [9.281, 0.183, 5.916], [1.365, 8.26, 0.943], [10.217, 7.233, 7.922], [6.408, 2.66, 0.597], [8.735, 7.878, 1.738], [9.245, 10.07, 8.851], [4.791, 1.853, 6.017], [6.442, 9.932, 4.631], [0.816, 4.803, 9.411], [1.311, 0.693, 0.024], [7.657, 5.277, 1.939], [1.782, 9.782, 5.227], [3.197, 7.98, 3.275]], "Y": [[10.317, 7.347, 4.875], [9.354, 3.048, 7.016], [6.094, 8.482, 9.581], [2.906, 4.651, 4.533], [4.626, 5.003, 1.563], [4.009, 1.04, 3.048]]}}, "structure_relaxed_by_dft": {"cubic_cell_side_angstrom": 10.367, "positions_angstrom": {"Al": [[5.818, 6.725, 4.251], [1.403, 3.444, 1.685], [7.968, 0.338, 2.073], [7.504, 6.063, 7.061], [4.955, 6.121, 7.177], [2.743, 7.603, 6.499], [0.306, 1.276, 3.75]], "N": [[2.327, 8.205, 4.722], [2.032, 0.744, 4.213], [0.143, 9.488, 5.557]], "O": [[0.529, 4.429, 0.587], [4.007, 9.27, 2.754], [9.317, 4.286, 5.327], [4.154, 6.579, 3.41], [3.764, 1.501, 7.2], [4.422, 6.615, 0.116], [1.717, 1.93, 0.933], [8.005, 6.551, 1.029], [7.604, 4.369, 7.717], [2.4, 5.241, 9.355], [6.27, 5.954, 5.777], [9.541, 0.488, 2.736], [0.855, 5.419, 4.086], [6.598, 0.374, 3.231], [10.146, 8.026, 0.986], [8.908, 4.66, 2.742], [8.883, 7.566, 3.291], [9.01, 6.905, 6.82], [6.244, 2.715, 9.353], [9.681, 1.632, 5.25], [7.729, 9.676, 9.083], [7.518, 1.59, 0.966], [9.258, 0.692, 7.498], [1.138, 7.042, 6.943], [2.876, 4.115, 2.407], [4.19, 2.824, 4.867], [2.003, 7.73, 9.92], [6.157, 2.468, 6.729], [7.705, 9.079, 1.363], [6.9, 4.233, 0.958], [6.061, 8.397, 4.543], [2.137, 0.61, 8.999], [7.782, 10.078, 5.559], [4.532, 9.789, 8.777], [6.422, 5.667, 2.941], [1.694, 9.823, 0.989], [3.715, 7.216, 8.053], [10.09, 8.715, 8.481], [10.081, 0.538, 9.949], [0.471, 3.67, 8.326], [5.02, 2.612, 1.424], [4.943, 4.538, 7.914], [6.364, 6.934, 8.087], [5.177, 0.445, 5.255], [3.661, 6.139, 5.932], [2.683, 9.537, 6.786], [2.085, 7.493, 2.159], [0.465, 3.053, 3.232], [10.212, 6.099, 9.054]], "Si": [[10.001, 4.343, 3.894], [3.142, 6.678, 9.487], [6.177, 3.544, 7.976], [3.335, 0.15, 8.015], [9.293, 0.182, 5.901], [1.358, 8.259, 0.939], [10.224, 7.222, 7.907], [6.426, 2.654, 0.606], [8.716, 7.876, 1.728], [9.239, 10.056, 8.837], [4.809, 1.86, 6.023], [6.459, 9.94, 4.624], [0.795, 4.803, 9.416], [1.291, 0.686, 0.014], [7.67, 5.275, 1.957], [1.791, 9.79, 5.224], [3.197, 7.987, 3.267]], "Y": [[10.311, 7.374, 4.846], [9.321, 3.021, 7.046], [6.067, 8.515, 9.569], [2.909, 4.672, 4.539], [4.648, 4.983, 1.556], [4.007, 1.034, 3.05]]}}, "run_times": ["a learned potential's quench at 7 K/ps in LAMMPS, 4 melts to a run, 4 runs (397 to 402 atoms): 4,144 to 4,411 s each on 4 vCPUs (AMD EPYC).", "a learned potential's quench of 6 small cells in LAMMPS (82 atoms): 266 s on 4 vCPUs (AMD EPYC).", "r²SCAN relaxation, 6 runs (77 to 82 atoms): 25 to 82 s each on 16 vCPUs (AMD EPYC, Intel Xeon).", "r²SCAN single point, 6 runs (77 to 82 atoms): 6 to 16 s each on 16 vCPUs (AMD EPYC, Intel Xeon).", "HSE06 single point, 6 runs (77 to 82 atoms): 13 to 32 s each on 16 vCPUs (AMD EPYC, Intel Xeon)."]}